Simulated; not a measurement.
{"series": "Paramagnetic pairs with C on a site of P in zinc-blende InP, at the charge -1", "what_changes": "its partner (a small v is a vacancy)", "about": "These values are gathered from the members' own records, and the series may have further members that aren't given here. A pair of members is compared in the methods that have both. The methods disagree on it if two put it in opposite orders, each by more than any stated margin, and it's otherwise too close to tell if one is within that margin. Signs are counted likewise. A percentage is null where the mean size is within the margin. Agreement between methods doesn't show that they're right.", "quantities": [{"quantity": "the principal hyperfine coupling of ¹¹⁵In, for the shell and along the axis where it's largest in HSE06, in MHz", "methods_and_checks": ["These are calculated by DFT in VASP, in HSE06, a dielectric-dependent PBE0, r²SCAN and PBEsol, all at HSE06's static structure, with no spin–orbit coupling. Even in the hybrids, a small isotropic part can be off by tens of per cent or more for that reason, as each record's tests on radicals show. Each cell has one k-point. For the same spin density a coupling goes as 1/S. Against measured couplings, HSE06's median error in size was 7% for nuclei other than transition-metal guests' own, which passed our check, and 39% for those, which missed it: d³ and d⁵ ions were too small, and the d⁷ and d⁸ ions of Co, Ni and Cu too large."], "members": [{"member": "Cd_In, S = 1/2", "HSE06": -188.0, "DD-PBE0": -159.0, "r²SCAN": -159.0, "PBEsol": -133.0}, {"member": "Mg_In, S = 1/2", "HSE06": -194.0, "DD-PBE0": -161.0, "r²SCAN": -166.0, "PBEsol": -117.0}], "agreement": {"margin": 1.0, "all methods": {"on_each_member's_sign": {"agree": 2, "disagree": 0}, "on_each_pair's_order": {"agree": 0, "disagree": 1}}, "DD-PBE0 against HSE06": {"on_each_member's_sign": {"agree": 2, "disagree": 0}, "on_each_pair's_order": {"agree": 1, "disagree": 0}, "mean_difference": 31.0, "mean_absolute_difference_as_percent_of_the_mean_size": 16.2, "mean_absolute_difference_in_changes_between_members_as_percent_of_their_mean_size": 66.7}, "r²SCAN against HSE06": {"on_each_member's_sign": {"agree": 2, "disagree": 0}, "on_each_pair's_order": {"agree": 1, "disagree": 0}, "mean_difference": 28.5, "mean_absolute_difference_as_percent_of_the_mean_size": 14.9, "mean_absolute_difference_in_changes_between_members_as_percent_of_their_mean_size": 16.7}, "PBEsol against HSE06": {"on_each_member's_sign": {"agree": 2, "disagree": 0}, "on_each_pair's_order": {"agree": 0, "disagree": 1}, "mean_difference": 66.0, "mean_absolute_difference_as_percent_of_the_mean_size": 34.6, "mean_absolute_difference_in_changes_between_members_as_percent_of_their_mean_size": 366.7}}}, {"quantity": "the principal hyperfine coupling of ³¹P, for the shell and along the axis where it's largest in HSE06, in MHz", "methods_and_checks": ["These are calculated by DFT in VASP, in HSE06, a dielectric-dependent PBE0, r²SCAN and PBEsol, all at HSE06's static structure, with no spin–orbit coupling. Even in the hybrids, a small isotropic part can be off by tens of per cent or more for that reason, as each record's tests on radicals show. Each cell has one k-point. For the same spin density a coupling goes as 1/S. Against measured couplings, HSE06's median error in size was 7% for nuclei other than transition-metal guests' own, which passed our check, and 39% for those, which missed it: d³ and d⁵ ions were too small, and the d⁷ and d⁸ ions of Co, Ni and Cu too large."], "members": [{"member": "Cd_In, S = 1/2", "HSE06": 72.2, "DD-PBE0": 71.0, "r²SCAN": 78.8, "PBEsol": 72.6}, {"member": "Mg_In, S = 1/2", "HSE06": 68.8, "DD-PBE0": 66.6, "r²SCAN": 76.0, "PBEsol": 64.0}], "agreement": {"margin": 1.0, "all methods": {"on_each_member's_sign": {"agree": 2, "disagree": 0}, "on_each_pair's_order": {"agree": 1, "disagree": 0}}, "DD-PBE0 against HSE06": {"on_each_member's_sign": {"agree": 2, "disagree": 0}, "on_each_pair's_order": {"agree": 1, "disagree": 0}, "mean_difference": -1.7, "mean_absolute_difference_as_percent_of_the_mean_size": 2.4, "mean_absolute_difference_in_changes_between_members_as_percent_of_their_mean_size": 29.4}, "r²SCAN against HSE06": {"on_each_member's_sign": {"agree": 2, "disagree": 0}, "on_each_pair's_order": {"agree": 1, "disagree": 0}, "mean_difference": 6.9, "mean_absolute_difference_as_percent_of_the_mean_size": 9.8, "mean_absolute_difference_in_changes_between_members_as_percent_of_their_mean_size": 17.6}, "PBEsol against HSE06": {"on_each_member's_sign": {"agree": 2, "disagree": 0}, "on_each_pair's_order": {"agree": 1, "disagree": 0}, "mean_difference": -2.2, "mean_absolute_difference_as_percent_of_the_mean_size": 3.7, "mean_absolute_difference_in_changes_between_members_as_percent_of_their_mean_size": 152.9}}}]}